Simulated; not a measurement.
{"series": "Adsorption of the methylchlorosilanes on Si₀.₅Ge₀.₅(100)-(2×1), with one H on each dimer atom", "what_changes": "the number of Cl", "about": "These values are gathered from the members' own records, and the series may have further members that aren't given here. A pair of members is compared in the methods that have both. The methods disagree on it if two put it in opposite orders, each by more than any stated margin, and it's otherwise too close to tell if one is within that margin. Signs are counted likewise. A percentage is null where the mean size is within the margin. Agreement between methods doesn't show that they're right.", "quantities": [{"quantity": "adsorption energy, in eV", "methods_and_checks": ["Plane-wave PAW DFT, with one adsorbate in a periodic slab's cell. A learned potential proposed the poses, r²SCAN+rVV10 relaxed the best, and the other functionals took its lowest structure, which they relaxed again on metals and left as it was elsewhere, so another form may be lower in them. Each value is for the lowest structure found in which the adsorbate stays whole, counted from the clean slab and the free adsorbate, and is negative for binding. A member that reacted in every start, or in effect in its lowest structure, is missing. Reactions weren't searched for and no barrier was calculated, so a member with no remark on a lower product may be only metastable too. Members can also differ in their cell, as each one's coverage shows, and unlike surfaces in their slab's thickness and in how fully they're ended."], "members": [{"member": "SiMe4", "note": "0.8 per nm²; no bond to the surface; its class is unchecked against measurements", "r²SCAN+rVV10": -0.3, "rev-vdW-DF2": -0.3, "RPBE-D3": -0.32, "HSE06-D3": -0.42, "ωB97M-V": -0.38}, {"member": "SiMe3Cl", "note": "0.8 per nm²; no bond to the surface; its class is unchecked against measurements", "r²SCAN+rVV10": -0.33, "rev-vdW-DF2": -0.32, "RPBE-D3": -0.34, "HSE06-D3": -0.45, "ωB97M-V": -0.41}, {"member": "SiMe2Cl2", "note": "0.8 per nm²; no bond to the surface; its class is unchecked against measurements", "r²SCAN+rVV10": -0.33, "rev-vdW-DF2": -0.32, "RPBE-D3": -0.32, "HSE06-D3": -0.48, "ωB97M-V": -0.44}, {"member": "SiMeCl3", "note": "0.8 per nm²; no bond to the surface; its class is unchecked against measurements", "r²SCAN+rVV10": -0.33, "rev-vdW-DF2": -0.31, "RPBE-D3": -0.32, "HSE06-D3": -0.49, "ωB97M-V": -0.44}, {"member": "SiCl4", "note": "0.8 per nm²; no bond to the surface; its class is unchecked against measurements", "r²SCAN+rVV10": -0.32, "rev-vdW-DF2": -0.3, "RPBE-D3": -0.31, "HSE06-D3": -0.49, "ωB97M-V": -0.43}], "agreement": {"margin": 0.05, "all methods": {"on_each_member's_sign": {"agree": 5, "disagree": 0}, "on_each_pair's_order": {"agree": 0, "disagree": 0, "too_close_to_tell": 10}}, "rev-vdW-DF2 against r²SCAN+rVV10": {"on_each_member's_sign": {"agree": 5, "disagree": 0}, "on_each_pair's_order": {"agree": 0, "disagree": 0, "too_close_to_tell": 10}, "mean_difference": 0.012, "mean_absolute_difference_as_percent_of_the_mean_size": 3.7, "mean_absolute_difference_in_changes_between_members_as_percent_of_their_mean_size": null}, "RPBE-D3 against r²SCAN+rVV10": {"on_each_member's_sign": {"agree": 5, "disagree": 0}, "on_each_pair's_order": {"agree": 0, "disagree": 0, "too_close_to_tell": 10}, "mean_difference": 0.0, "mean_absolute_difference_as_percent_of_the_mean_size": 3.7, "mean_absolute_difference_in_changes_between_members_as_percent_of_their_mean_size": null}, "HSE06-D3 against r²SCAN+rVV10": {"on_each_member's_sign": {"agree": 5, "disagree": 0}, "on_each_pair's_order": {"agree": 0, "disagree": 0, "too_close_to_tell": 10}, "mean_difference": -0.144, "mean_absolute_difference_as_percent_of_the_mean_size": 44.7, "mean_absolute_difference_in_changes_between_members_as_percent_of_their_mean_size": null}, "ωB97M-V against r²SCAN+rVV10": {"on_each_member's_sign": {"agree": 5, "disagree": 0}, "on_each_pair's_order": {"agree": 0, "disagree": 0, "too_close_to_tell": 10}, "mean_difference": -0.098, "mean_absolute_difference_as_percent_of_the_mean_size": 30.4, "mean_absolute_difference_in_changes_between_members_as_percent_of_their_mean_size": null}}}]}